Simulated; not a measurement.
{"formula": "AsP2O7", "space_group": "P1", "property": "elastic stiffness", "method": {"name": "r²SCAN, from the stresses under strains of about 1% with the atoms relaxed, at 0 K", "program": "dft", "known_error": "In our tests of r²SCAN on semiconductors and insulators without moments, the bulk modulus was typically 6% from the measured one (167 crystals), and the shear modulus 4%, mostly too high (57)."}, "notes": ["The constants are the independent ones, in Voigt's notation, with x along a and y in the plane of a and b.", "The first three moduli are a polycrystal's, as Hill's means of Reuss's and Voigt's bounds, and they give the sound speeds and the Debye temperature. The hydrostatic bulk modulus is a single crystal's, in the limit of zero pressure. The minimum conductivity is Cahill's estimate of what vibrations alone would carry in the same solid fully disordered, at high temperature, and isn't the crystal's.", "An elastically stable crystal can still have unstable vibrations.", "The remaining notes are on the crystal's structure and ground state.", "The gap in r²SCAN is typically 20 to 30% too narrow, by our tests."], "values": {"bulk_modulus_GPa": 51.2, "shear_modulus_GPa": 38.4, "young_modulus_GPa": 92.2, "poisson_ratio": 0.2, "elastically_stable": true, "elastic_constants_GPa": {"C11": 147, "C12": 28.7, "C13": 29.6, "C22": 92.9, "C23": 32.1, "C33": 85.9, "C44": 45.0, "C55": 57.6, "C66": 30.7, "C14": -0.1, "C15": -1.8, "C16": 18.0, "C24": -9.2, "C25": -8.9, "C26": 5.8, "C34": -10.7, "C35": -5.1, "C36": 16.7, "C45": 10.2, "C46": 4.8, "C56": -8.4}, "density_g_per_cm3": 3.3, "hydrostatic_bulk_modulus_GPa": 46.1, "bulk_modulus_bounds_GPa": [46.1, 56.3], "shear_modulus_bounds_GPa": [34.5, 42.4], "universal_anisotropy_index": 1.4, "bulk_over_shear_modulus": 1.33, "young_moduli_along_x_y_z_GPa": [127, 77.1, 64.0], "linear_compressibilities_along_x_y_z_per_TPa": [4.69, 6.96, 10.1], "longitudinal_sound_speed_km_per_s": 5.57, "transverse_sound_speed_km_per_s": 3.41, "mean_sound_speed_km_per_s": 3.77, "debye_temperature_K": 483, "minimum_lattice_thermal_conductivity_W_per_m_K": 1.3}, "structure": {"cell": {"a": 4.667, "b": 6.899, "c": 8.145, "alpha": 88.26, "beta": 89.16, "gamma": 72.87}, "sites": [["As", "1a", 0, 0, 0], ["As", "1a", 0.4807, 0.5653, 0.5154], ["P", "1a", 0.0272, 0.3782, 0.7637], ["P", "1a", 0.4215, 0.1995, 0.1957], ["P", "1a", 0.6228, 0.7565, 0.8367], ["P", "1a", 0.8432, 0.8276, 0.3274], ["O", "1a", 0.07, 0.1634, 0.8404], ["O", "1a", 0.0776, 0.8184, 0.4505], ["O", "1a", 0.1449, 0.1231, 0.1585], ["O", "1a", 0.3116, 0.4317, 0.7615], ["O", "1a", 0.331, 0.4066, 0.2543], ["O", "1a", 0.3778, 0.8229, 0.9667], ["O", "1a", 0.5118, 0.7703, 0.6611], ["O", "1a", 0.6045, 0.0475, 0.3353], ["O", "1a", 0.6259, 0.1647, 0.039], ["O", "1a", 0.6716, 0.6709, 0.3477], ["O", "1a", 0.7931, 0.5304, 0.8862], ["O", "1a", 0.8488, 0.8806, 0.8382], ["O", "1a", 0.8751, 0.3953, 0.5975], ["O", "1a", 0.9499, 0.8081, 0.1441]], "relaxed_in": "r²SCAN", "starting_structure": "a guess, made by putting other elements into another crystal's structure, and relaxing or resizing it with learned potentials"}, "ground_state": {"method": "r²SCAN", "program": "dft", "energy_above_hull_meV_per_atom": 3, "magnetic_order": "none"}, "run_times": {"this_property": ["r²SCAN relaxation in a fixed cell for the elastic constants, 13 runs (20 atoms, 72 k-points): from 15 s (2 steps) to 55 s (9 steps) on 16 vCPUs (AMD EPYC), summing to 9.0 min."]}}